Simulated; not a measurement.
{"title": "Ordered monolayers of R–SiMe₂(NMe₂) (R = undecyl) on hydroxylated α-Al₂O₃(0001), with 15.3 bridging OH per nm²", "method": "Plane-wave PAW DFT in VASP 6.6.1, at 0 K with no vibrations. rev-vdW-DF2 relaxed the structures, and r²SCAN+rVV10, optB88-vdW and BEEF-vdW are single points on those. The three vdW-DFs use VASP's recommended PAW datasets at 500 eV, and r²SCAN+rVV10 harder ones at 600 eV. The single points have real-space projectors, a dipole correction and on a metal a finer mesh of k-points than the relaxations. Smearing is Gaussian, of 0.15 eV on a metal and otherwise 0.03, and energies are extrapolated to none. At each density, rigid molecules with extended chains were packed from random starts, the learned potential PET-MAD-S with D3 relaxed and varied the best of those, and DFT relaxed the lowest few. The free molecule is the lowest of up to four conformers, with its chain extended.", "known_errors": "This kind of calculation missed our marks against measured monolayers, each of which was compared at its measured density, or else at the one with the lowest energy per molecule. For 33 layers the change of work function was off by 0.5 to 0.6 eV (69 to 87%, by the functional), mostly too negative, which is about as poor as guessing one value. Only 8 of those were measured from a clean face, and there rev-vdW-DF2 was off by 0.4 eV (56%). The tilts of 22 were off by 23° (109%), mostly too large. The thicknesses of 13 were off by 18%, and the densities of 18 by 19%, both mostly too small. The energies are unchecked. A second, harder search of 55 random layers found a packing over 0.1 eV lower for 3 of them, by up to 0.3 eV (16%). It moved their changes of work function, which depend strongly on the packing, by about 0.14 eV (12%) on average, and by up to 1.6 eV. Finer k-points moved 16 layers' energies by at most 0.02 eV (0.3% on average). The layer is a perfect crystal with at most three molecules in its cell, on a flat face. So small a cell can space the heads unevenly, which overstates a layer's crowding. A real layer has disordered chains, domains and pinholes, and may rebuild the face, as thiolates do on Cu, Ag and Au by binding adatoms. The search started from the stated form of the head, with acidic protons free to move, so another form may be lower. No barrier to forming the layer, or to its falling apart, was calculated. The energies leave out the entropy that a gas loses on binding, and any solvent, so they don't by themselves say which density forms. ", "face": {"name": "hydroxylated α-Al₂O₃(0001), with 15.3 bridging OH per nm²", "made": "The slab was cut from the bulk crystal, with 4 Al–O₃–Al layers, of which the lowest is held. Each outer Al was replaced by three H. Its back is bare and relaxed. It keeps the lattice constants of r²SCAN+rVV10, and was relaxed again in each layer's own cell."}, "molecule": {"formula": "C₁₅H₃₅NSi", "smiles": "CN(C)[Si](C)(C)CCCCCCCCCCC", "R": "undecyl"}, "equation": "O–H* + R–SiMe₂(NMe₂) → O–SiMe₂R* + HNMe₂", "notation": "* marks what is on the face, and a negative energy is downhill from the clean face and the gas. A tilt is from the face's normal, and the thickness runs from the clean face's highest atom to each molecule's highest, both other than H, and is averaged over the cell's molecules. The change of work function is that of the vacuum level over the face, against that under the slab. It leaves out band bending.", "layers": [{"molecules_per_nm²": 3.41, "area_per_molecule_Å²": 29.3, "molecules_in_the_cell": 2, "k_points": "3×3", "energy_of_the_equation_per_molecule_eV": {"rev-vdW-DF2": -0.19, "r²SCAN+rVV10": -0.29, "optB88-vdW": -0.65, "BEEF-vdW": 0.52}, "energy_per_area_in_rev-vdW-DF2_eV_per_nm²": -0.6, "change_of_work_function_eV": {"rev-vdW-DF2": 0.45, "r²SCAN+rVV10": 0.51, "optB88-vdW": 0.46, "BEEF-vdW": 0.48}, "tilt_of_each_tail_degrees": [52, 47], "thickness_Å": 11.2, "gauche_bonds_within_the_cell's_tails": 1, "each_molecule's_bonds_to_the_face_Å": ["Si–O 1.68", "Si–O 1.68"], "packings_relaxed_with_the_potential": 80, "DFT's_other_packings_above_it_eV_per_molecule": [0.01, 0.1]}, {"molecules_per_nm²": 2.56, "area_per_molecule_Å²": 39.1, "molecules_in_the_cell": 2, "k_points": "2×2", "energy_of_the_equation_per_molecule_eV": {"rev-vdW-DF2": -1.04, "r²SCAN+rVV10": -1.08, "optB88-vdW": -1.51, "BEEF-vdW": -0.71}, "energy_per_area_in_rev-vdW-DF2_eV_per_nm²": -2.7, "change_of_work_function_eV": {"rev-vdW-DF2": 0.26, "r²SCAN+rVV10": 0.32, "optB88-vdW": 0.27, "BEEF-vdW": 0.3}, "tilt_of_each_tail_degrees": [59, 57], "thickness_Å": 9.6, "gauche_bonds_within_the_cell's_tails": 0, "each_molecule's_bonds_to_the_face_Å": ["Si–O 1.68", "Si–O 1.67"], "packings_relaxed_with_the_potential": 80, "DFT's_other_packings_above_it_eV_per_molecule": [0.0, 0.11]}, {"molecules_per_nm²": 2.04, "area_per_molecule_Å²": 48.9, "molecules_in_the_cell": 2, "k_points": "2×2", "energy_of_the_equation_per_molecule_eV": {"rev-vdW-DF2": -0.98, "r²SCAN+rVV10": -1.03, "optB88-vdW": -1.39, "BEEF-vdW": -0.65}, "energy_per_area_in_rev-vdW-DF2_eV_per_nm²": -2.0, "change_of_work_function_eV": {"rev-vdW-DF2": 0.27, "r²SCAN+rVV10": 0.31, "optB88-vdW": 0.28, "BEEF-vdW": 0.3}, "tilt_of_each_tail_degrees": [58, 56], "thickness_Å": 9.6, "gauche_bonds_within_the_cell's_tails": 0, "each_molecule's_bonds_to_the_face_Å": ["Si–O 1.67", "Si–O 1.68"], "packings_relaxed_with_the_potential": 80, "DFT's_other_packings_above_it_eV_per_molecule": [0.02, 0.03]}], "between_the_densities": {"molecules_per_nm²_with_the_lowest_energy_per_molecule": {"rev-vdW-DF2": 2.56, "r²SCAN+rVV10": 2.56, "optB88-vdW": 2.56, "BEEF-vdW": 2.56}, "one_density_is_within_0.05_eV_of_the_lowest_in_every_method": true, "energy_of_each_added_molecule_eV": {"from 2.04 to 2.56 per nm²": {"rev-vdW-DF2": -1.3, "r²SCAN+rVV10": -1.3, "optB88-vdW": -2.0, "BEEF-vdW": -0.9}, "from 2.56 to 3.41 per nm²": {"rev-vdW-DF2": 2.4, "r²SCAN+rVV10": 2.1, "optB88-vdW": 1.9, "BEEF-vdW": 4.2}}, "note": "An added molecule's energy is a small difference between two layers, which magnifies their errors several times."}, "structure_of_one_layer": {"molecules_per_nm²": 2.56, "cell_Å": [[-8.983, 3.112, 0.0], [-2.695, -7.779, 0.0], [0.0, 0.0, 48.0]], "atoms_Å": ["Al -8.08 -1.56 1.00 held", "O -5.17 -2.52 1.14 held", "O -4.21 -0.10 1.14 held", "O -6.79 -0.49 1.14 held", "Al -7.19 1.04 2.00 held", "Al -5.39 -1.04 2.30", "O -7.48 2.48 3.30", "O -8.30 0.07 3.32", "O -5.79 0.55 3.30", "Al -8.09 -1.56 4.19", "Al -7.20 1.03 4.65", "O -8.73 1.67 5.54", "O -6.96 -0.61 5.54", "O -5.88 2.04 5.47", "Al -5.38 -1.03 6.47", "Al -7.20 -6.20 6.75", "O -5.66 0.47 7.63", "H -5.39 0.23 8.52", "O -6.62 -1.97 7.89", "O -4.00 -1.56 7.67", "H -3.27 -0.89 7.67", "Al -3.59 -3.11 1.00 held", "O -9.66 -0.97 1.14 held", "O -8.71 1.45 1.14 held", "O -2.29 -2.04 1.14 held", "Al -2.69 -0.52 2.00 held", "Al -0.90 -2.59 2.30", "O -2.98 0.93 3.30", "O -3.81 -1.49 3.30", "O -1.29 -1.00 3.30", "Al -3.59 -3.11 4.17", "Al -2.70 -0.51 4.64", "O -4.22 0.12 5.50", "O -2.47 -2.13 5.51", "O -1.39 0.47 5.52", "Al -9.87 0.49 6.45", "Al -2.73 -7.77 6.82", "O -1.09 -1.04 7.93", "O -2.07 -3.56 7.58", "H -1.92 -3.32 8.50", "O -8.51 0.00 7.67", "H -7.76 0.64 7.67", "Al -4.49 1.56 1.00 held", "O -4.27 -7.19 1.14 held", "O -3.32 -4.77 1.14 held", "O -5.89 -5.15 1.14 held", "Al -6.29 -3.63 2.00 held", "Al -4.49 -5.70 2.30", "O -6.57 -2.18 3.30", "O -7.40 -4.60 3.29", "O -4.89 -4.10 3.29", "Al -4.50 1.55 4.17", "Al -6.28 -3.63 4.64", "O -7.79 -2.99 5.52", "O -6.07 -5.26 5.48", "O -5.00 -2.62 5.52", "Al -4.48 -5.70 6.41", "Al -3.61 -3.08 6.75", "O -4.76 -4.21 7.61", "H -4.43 -4.48 8.48", "O -5.66 -6.68 7.60", "H -5.50 -6.44 8.52", "O -3.09 -6.20 7.66", "H -2.31 -5.59 7.66", "Al 0.00 0.00 1.00 held", "O -8.76 -5.63 1.14 held", "O -7.81 -3.21 1.14 held", "O -10.38 -3.60 1.14 held", "Al -1.80 -5.19 2.00 held", "Al -8.98 -4.15 2.30", "O -2.07 -3.73 3.29", "O -2.92 -6.16 3.30", "O -9.38 -2.56 3.30", "Al -8.98 3.12 4.19", "Al -1.79 -5.19 4.63", "O -3.32 -4.54 5.47", "O -10.57 -3.71 5.48", "O -9.46 -1.08 5.50", "Al -8.99 -4.15 6.40", "Al -8.08 -1.55 6.81", "O -9.29 -2.66 7.61", "H -9.04 -2.93 8.51", "O -10.12 -5.14 7.56", "H -9.88 -5.04 8.49", "O -7.60 -4.67 7.65", "H -6.82 -4.06 7.65", "Si -6.55 -2.08 9.56", "C -5.45 -0.78 10.39", "C -8.24 -1.80 10.35", "C -5.89 -3.72 10.26", "C -6.25 -4.02 11.74", "C -7.59 -4.76 11.96", "C -7.46 -5.81 13.06", "C -8.75 -6.56 13.40", "C -8.50 -7.77 14.31", "C -9.75 -8.61 14.59", "C -9.46 -9.83 15.46", "C -10.69 -10.69 15.76", "C -10.39 -11.86 16.70", "C -11.63 -12.69 17.04", "H -5.35 -1.07 11.45", "H -4.44 -0.79 9.96", "H -5.86 0.24 10.39", "H -8.72 -0.92 9.90", "H -8.07 -1.59 11.43", "H -8.95 -2.65 10.32", "H -6.24 -4.57 9.65", "H -4.79 -3.67 10.18", "H -5.45 -4.66 12.15", "H -6.22 -3.10 12.36", "H -8.40 -4.05 12.20", "H -7.89 -5.26 11.02", "H -6.69 -6.54 12.75", "H -7.06 -5.34 13.98", "H -9.22 -6.91 12.46", "H -9.48 -5.88 13.87", "H -7.73 -8.42 13.84", "H -8.06 -7.43 15.26", "H -10.52 -7.98 15.07", "H -10.19 -8.94 13.63", "H -8.69 -10.45 14.97", "H -9.01 -9.49 16.42", "H -11.11 -11.07 14.82", "H -11.47 -10.05 16.22", "H -9.62 -12.51 16.24", "H -9.94 -11.47 17.63", "H -12.39 -12.07 17.54", "H -12.09 -13.11 16.13", "H -11.39 -13.53 17.71", "Si -1.01 -0.98 9.59", "C 0.72 -0.92 10.36", "C -1.82 0.54 10.38", "C -1.91 -2.45 10.41", "C -1.73 -2.63 11.93", "C -2.71 -3.70 12.45", "C -2.25 -4.57 13.62", "C -3.37 -5.53 14.01", "C -3.01 -6.66 14.97", "C -4.24 -7.53 15.28", "C -3.96 -8.76 16.14", "C -5.23 -9.57 16.42", "C -4.99 -10.82 17.27", "C -6.28 -11.61 17.53", "H 0.61 -1.06 11.45", "H 1.39 -1.70 9.99", "H 1.19 0.08 10.23", "H -2.92 0.62 10.27", "H -1.34 1.46 10.03", "H -1.64 0.47 11.47", "H -2.98 -2.36 10.18", "H -1.58 -3.43 10.00", "H -0.69 -2.94 12.14", "H -1.89 -1.68 12.48", "H -3.67 -3.21 12.70", "H -2.94 -4.39 11.61", "H -1.35 -5.13 13.32", "H -1.95 -3.94 14.49", "H -3.77 -5.99 13.08", "H -4.22 -4.95 14.43", "H -2.21 -7.28 14.52", "H -2.60 -6.26 15.91", "H -5.01 -6.91 15.77", "H -4.69 -7.86 14.32", "H -3.21 -9.41 15.64", "H -3.50 -8.45 17.10", "H -5.69 -9.87 15.46", "H -5.97 -8.93 16.93", "H -4.25 -11.47 16.76", "H -4.53 -10.53 18.23", "H -7.01 -10.99 18.08", "H -6.75 -11.92 16.59", "H -6.09 -12.52 18.13"]}, "run_times": ["rev-vdW-DF2 relaxation of a molecule in VASP, with the learned potential PET-MAD-S choosing the steps, 4 runs (52 atoms): 470 to 799 s each on 32 vCPUs (AMD EPYC).", "single points of a molecule in VASP, in rev-vdW-DF2, optB88-vdW, BEEF-vdW (52 atoms): 465 s on 32 vCPUs (AMD EPYC).", "single points of a molecule in VASP, in r²SCAN+rVV10 (52 atoms): 652 s on 32 vCPUs (AMD EPYC).", "rev-vdW-DF2 relaxation of a molecule in VASP, with the learned potential PET-MAD-S choosing the steps (10 atoms): 458 s on 8 vCPUs (AMD EPYC).", "single points of a molecule in VASP, in rev-vdW-DF2, optB88-vdW, BEEF-vdW (10 atoms): 708 s on 8 vCPUs (AMD EPYC).", "single points of a molecule in VASP, in r²SCAN+rVV10 (10 atoms): 599 s on 8 vCPUs (AMD EPYC).", "search over packings with the learned potential PET-MAD-S and D3, 3 runs (150 to 194 atoms): 1,259 to 1,326 s each on 32 vCPUs (AMD EPYC).", "rev-vdW-DF2 relaxation in VASP, with the learned potential PET-MAD-S choosing the steps, 16 runs (66 to 194 atoms): 609 to 2,184 s each on 32 vCPUs (AMD EPYC, Intel Xeon).", "single points in VASP, in rev-vdW-DF2, optB88-vdW, BEEF-vdW, 6 runs (66 to 194 atoms): 918 to 2,373 s each on 32 vCPUs (AMD EPYC, Intel Xeon).", "single points in VASP, in r²SCAN+rVV10, 6 runs (66 to 194 atoms): 911 to 2,762 s each on 32 vCPUs (AMD EPYC, Intel Xeon).", "single points in VASP, in rev-vdW-DF2, with spin, 3 runs (150 to 194 atoms): 1,305 to 2,540 s each on 32 vCPUs (AMD EPYC, Intel Xeon)."]}